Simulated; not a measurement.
{"material": "Fm-3m NiO(100) on P2₁/c SrBiO₃(010)", "family": "junctions of semiconductors and insulators", "design": {"substrate": "SrBiO3", "film": "NiO", "fit": 1}, "method": "One abrupt interface between two stoichiometric slabs in vacuum, at 0 K, with the film strained to the substrate. Indices are on the axes of each space group's standard setting. Each crystal was relaxed beforehand in r²SCAN+rVV10 in VASP. The learned potential PET-MAD ranked its faces and endings, and with D3 chose the arrangement, and but for magnetic metals and some other magnets set the film's thinning and inner displacements and each slab's far face, which DFT holds as they are. r²SCAN+rVV10 in our DFT code (PAW, 480 eV, dipole correction) relaxed up to 6 Å on each side of the interface, and the same atoms of each slab alone, for up to three pairs of endings. The values are those of the pair with the highest work of separation less the cost of its two cuts, which is the potential's less what the bare slabs gain in DFT. Band edges are those of the unstrained bulk crystals in HSE06, plus any spin–orbit shift from r²SCAN in VASP, lined up by the atoms' potentials in each slab's middle, and followed to the interface along any field there.", "check_against_measurements": {"summary": "The valence offsets were compared with published measurements on 103 pairs, whatever face was measured, and the conduction offsets on 40, many of them derived from measured gaps. They were 0.91 and 0.93 eV off (root mean square). Half of the valence offsets were within 0.38 eV, but 19 missed by over 1 eV, and the worst by 3.9 eV. Sorted afterwards, those with a face that is said to be made neutral by a partly filled plane, or with a warning of a field, did no better than predicting no change, and those with a gap of over 6 eV were about 1.2 eV off. The work and the dipole are unchecked. About a fifth of the library was added after this comparison: most of its magnets, ordered alloys and semimetals, every crystal of over 24 atoms, and those with Pr, Nd or a noble gas.", "properties": {"valence offset": {"bar": "missed, with a mean error in a change of 0.92 eV, against a bar of 0.35 and 1.76 for predicting no change", "least_change_taken_as_resolved": "0.95 eV"}, "conduction offset": {"bar": "missed, with a mean error in a change of 0.70 eV, against a bar of 0.35 and 1.42 for predicting no change", "least_change_taken_as_resolved": "0.95 eV"}}}, "known_limit": "Our DFT code often warns that a k-mesh, which is shifted off Γ, lacks the crystal's symmetry. For 107 bulk crystals with that warning, the HSE06 gaps were within 0.1 eV of VASP's. Its effect on the slabs is untested.", "warnings": ["Spin–orbit coupling may close or invert SrBiO₃'s gap, which these edges don't allow for, so they may be out by a few tenths of an eV.", "HSE06 can miss a magnet's gap by over 1 eV. It makes those of iron(III)'s and chromium(III)'s oxides too wide, and those of manganese(II)'s compounds too narrow.", "Nothing tests how far the two crystals would react in time, or whether this interface could be grown. Other faces, endings or oxygen contents can give very different values."], "caution": "Some of these results are doubtful; see the notes after them.", "substrate": {"formula": "SrBiO3", "space_group": "P2_1/c", "lattice_lengths_A": [5.937, 6.121, 10.35], "face": "(010)", "cells_in_the_ending": 1, "outer_planes_before_relaxing": "O₂, SrO at 1.0 Å, Bi₂O at 1.4 Å, Sr at 1.6 Å", "on_the_relaxed_bare_face": "each element's outermost atom lies at a depth of 0.0 Å for O, 0.7 Å for Sr and 0.8 Å for Bi", "hse06_gap_eV": 1.09, "r2scan_rvv10_gap_without_spin_orbit_coupling_eV": 0.68, "spin_orbit_coupling_included": true, "bare_ionisation_energy_eV": 5.26, "bare_electron_affinity_eV": 4.17}, "film": {"formula": "NiO", "space_group": "Fm-3m", "lattice_lengths_A": [4.149, 4.149, 4.149], "face": "(100)", "cells_in_the_ending": 1, "outer_planes_before_relaxing": "Ni₂O₂, Ni₂O₂ at 2.1 Å", "on_the_relaxed_bare_face": "each element's outermost atom lies at a depth of 0.0 Å for O and 0.0 Å for Ni", "space_group_note": "The group is that without the spins. The cell was relaxed in a magnetic order of lower symmetry.", "note": "The lattice lengths are the unstrained crystal's, and the bare levels the strained film's.", "hse06_gap_eV": 4.63, "r2scan_rvv10_gap_without_spin_orbit_coupling_eV": 2.4, "spin_orbit_coupling_included": false, "bare_ionisation_energy_eV": 6.04, "bare_electron_affinity_eV": 1.41}, "fit": "3 cells of NiO(100) on 1 of SrBiO₃(010), with [01-1] along [100], in 50.3 Å² and 188 atoms; the film is strained by +1.3% and −3.8% in the plane and +0.8% along its normal", "values": {"valence_offset_eV": -0.93, "conduction_offset_eV": 2.61, "work_of_separation_J_per_m2": 1.23, "shortest_distance_across_A": 1.95, "interface_dipole_eV": -0.15, "alignment": "straddling (type I), with the lower conduction edge in SrBiO₃ and the higher valence edge in SrBiO₃"}, "standard_errors": {}, "definitions": {"valence_offset_eV": "The film's valence edge less the substrate's.", "conduction_offset_eV": "The film's conduction edge less the substrate's.", "work_of_separation_J_per_m2": "The energy to part the interface into two relaxed slabs, with the film still strained.", "shortest_distance_across_A": "The shortest distance between an atom of the substrate and one of the film.", "interface_dipole_eV": "How far joining raises the film's levels against the substrate's, from where a common vacuum level puts them."}, "search": ["the learned potential PET-MAD, with D3's dispersion, relaxed 32 placings of 2 pairs of endings, and has a work of separation of 1.25 J/m² for this one", "SrBiO₃ ends, before relaxing and in one cell of its face, in O₂, SrO at 1.0 Å, Bi₂O at 1.4 Å, Sr at 1.6 Å", "NiO ends, before relaxing and in one cell of its face, in Ni₂O₂, Ni₂O₂ at 2.1 Å", "the potential has no spin, and was given Mg in place of Ni"], "other_endings": ["in the same DFT with SrBiO₃ ending in O, O at 0.6 Å, SrO at 1.6 Å, Bi₂O at 2.0 Å (the cut goes through a plane of O₂, and leaves it partly filled, with O), which ranks 0.15 J/m² behind: valence offset −0.40 eV, conduction offset +3.14 eV, dipole +0.30 eV and work of separation 1.10 J/m², with a bare ionisation energy of 5.34 eV for SrBiO₃ and Ni–O nearest across (its joined cell's furthest atom, of O, moved 0.89 Å)"], "bonding": "shortest distance across 1.95 Å (Ni–O, the film's atom first); contacts within 1.17 times their covalent radii and 0.7 Å of both atoms' shortest: Ni–O 6.0 per nm² at 1.95–2.04 Å, O–Sr 2.0 per nm² at 2.68 Å, Ni–Bi 4.0 per nm² at 3.00–3.02 Å, Ni–Sr 2.0 per nm² at 3.32 Å", "magnetism": ["bulk NiO is antiferromagnetic, with 1.6 µB on Ni, which came lowest from 3 collinear starts in VASP's r²SCAN before it was relaxed, by 170 meV for each magnetic atom; longer and non-collinear orders weren't tried, and the real crystal's may differ", "in our DFT code's spheres, which differ from VASP's, its magnetic atoms nearest the interface have 1.5 to 1.6 µB on Ni, against 1.6 µB on Ni at the bare face; inside the slab they have 1.6 µB on Ni", "NiO's cells are counted as magnetic ones, and its slab's moments needn't cancel", "with spins started as in the bulk, the joined cell has 0.0 µB, and its parts 0.0"], "moments_of_the_structures_atoms_bohr_magnetons": [0.0, 0.0, 0.0, 0.0, 0.0, 0.0, 0.0, 0.0, 0.0, 0.0, 0.0, 0.0, 0.0, 0.0, 0.0, 0.0, 0.0, 0.0, 0.0, 0.0, 0.0, 0.0, -0.0, 0.0, 0.0, 0.0, 0.0, -0.0, 0.0, 0.0, 0.0, 0.0, 0.0, 0.0, 0.0, 0.0, 0.0, -0.0, 0.0, 0.0, 0.0, 0.0, 0.0, 0.0, 0.0, 0.0, 0.0, -0.0, 0.0, 0.01, 0.0, -0.0, 0.0, 0.0, 0.0, 0.0, 0.01, -0.0, 0.03, 0.0, 0.01, 0.0, -0.0, 0.0, 0.0, 0.02, 0.01, -0.0, -0.0, -0.01, -0.0, 0.12, 0.0, 0.07, 0.03, -0.0, 0.02, -0.0, 0.17, 0.05, 1.55, 0.06, -1.55, -0.06, 1.56, -0.03, -1.56, 0.03, 1.55, -0.0, -1.55, 0.0, 1.56, -0.0, -1.56, 0.0, 1.56, -0.0, -1.56, 0.0, 1.56, -0.0, -1.56, 0.0, 1.55, -0.01, -1.56, 0.0, 1.54, -0.03, -1.56, -0.04, 1.53, -0.06, -1.5, 0.07, 1.55, 0.06, -1.55, -0.06, 1.56, -0.03, -1.56, 0.03, 1.55, -0.0, -1.55, 0.0, 1.56, -0.0, -1.56, 0.0, 1.56, -0.0, -1.56, -0.0, 1.56, -0.0, -1.56, -0.0, 1.55, -0.02, -1.56, 0.01, 1.37, -0.02, -1.57, -0.04, 1.52, -0.06, -1.46, -0.04, 1.55, 0.06, -1.55, -0.06, 1.56, -0.03, -1.56, 0.03, 1.55, -0.0, -1.55, 0.0, 1.56, -0.0, -1.56, 0.0, 1.56, -0.0, -1.56, -0.0, 1.56, -0.01, -1.56, -0.0, 1.55, -0.01, -1.55, 0.01, 1.47, 0.03, -1.57, 0.0, 1.52, -0.08, -1.63, 0.01], "structure": {"cell_A": [[5.937, 0.0, 0.0], [-0.0, 8.479, 0.0], [0.0, 0.0, 56.0]], "symbols": "O O Sr O Bi Bi O Sr O O O O Sr O Bi Bi O Sr O O O O Sr O Bi Bi O Sr O O O O Sr O Bi Bi O Sr O O O O Sr O Bi Bi O Sr O O O O Sr O Bi Bi O Sr O O O O Sr O Bi Bi O Sr O O O O Sr O Bi Bi O Sr O O Ni O Ni O Ni O Ni O Ni O Ni O Ni O Ni O Ni O Ni O Ni O Ni O Ni O Ni O Ni O Ni O Ni O Ni O Ni O Ni O Ni O Ni O Ni O Ni O Ni O Ni O Ni O Ni O Ni O Ni O Ni O Ni O Ni O Ni O Ni O Ni O Ni O Ni O Ni O Ni O Ni O Ni O Ni O Ni O Ni O Ni O Ni O Ni O Ni O Ni O Ni O Ni O Ni O Ni O", "substrate_atoms": 80, "positions_from_the_learned_potential_A": [[2.2, 4.13, 6.85], [2.02, 0.18, 6.93], [3.01, 6.36, 7.52], [5.59, 2.02, 7.51], [0.25, 0.07, 7.91], [0.3, 4.19, 7.6], [0.53, 6.46, 7.97], [3.16, 2.16, 7.9], [4.3, 8.16, 8.75], [4.08, 4.81, 9.14], [0.99, 0.39, 9.79], [1.09, 3.92, 9.62], [5.82, 6.31, 10.47], [3.49, 2.25, 10.49], [2.94, 4.28, 10.77], [2.95, 0.02, 10.81], [2.32, 6.28, 11.07], [0.01, 2.21, 11.11], [4.69, 4.68, 11.96], [4.83, 7.99, 12.09], [1.86, 3.75, 12.54], [1.72, 0.44, 12.67], [3.05, 6.37, 13.54], [5.32, 2.02, 13.59], [0.0, 0.0, 13.85], [5.94, 4.24, 13.85], [0.62, 6.46, 14.1], [2.89, 2.11, 14.16], [4.22, 8.04, 15.02], [4.08, 4.73, 15.15], [1.11, 0.49, 15.6], [1.25, 3.8, 15.74], [5.86, 6.35, 16.6], [3.58, 2.22, 16.65], [2.97, 4.24, 16.91], [2.97, 0.0, 16.91], [2.35, 6.26, 17.16], [0.08, 2.13, 17.22], [4.69, 4.68, 18.08], [4.83, 7.99, 18.21], [1.86, 3.75, 18.66], [1.72, 0.44, 18.8], [3.05, 6.37, 19.66], [5.32, 2.02, 19.71], [0.0, 0.0, 19.97], [5.94, 4.24, 19.97], [0.62, 6.46, 20.22], [2.89, 2.11, 20.28], [4.22, 8.04, 21.14], [4.08, 4.73, 21.27], [1.11, 0.49, 21.72], [1.25, 3.8, 21.86], [5.86, 6.35, 22.72], [3.58, 2.22, 22.77], [2.97, 4.24, 23.03], [2.97, 0.0, 23.03], [2.35, 6.26, 23.28], [0.08, 2.13, 23.34], [4.69, 4.68, 24.2], [4.83, 7.99, 24.33], [1.86, 3.75, 24.78], [1.72, 0.44, 24.92], [3.06, 6.33, 25.79], [5.36, 2.02, 25.82], [0.02, 8.47, 26.09], [0.03, 4.23, 26.13], [0.6, 6.43, 26.29], [2.9, 2.1, 26.39], [4.19, 7.99, 27.29], [4.2, 4.81, 27.42], [1.24, 0.4, 27.7], [1.36, 3.83, 27.72], [0.3, 6.35, 28.86], [3.84, 2.12, 28.65], [3.35, 4.22, 29.27], [3.38, 0.03, 29.23], [2.64, 6.36, 29.74], [0.29, 2.13, 29.22], [5.3, 4.33, 30.05], [5.3, 8.38, 30.03], [5.28, 0.69, 49.14], [0.82, 2.1, 49.15], [2.31, 0.69, 49.14], [3.79, 2.1, 49.15], [0.82, 2.1, 47.02], [2.31, 0.69, 47.0], [3.79, 2.1, 47.02], [5.28, 0.69, 47.01], [2.31, 0.69, 44.91], [3.79, 2.1, 44.89], [5.28, 0.69, 44.91], [0.83, 2.1, 44.89], [3.8, 2.1, 42.79], [5.28, 0.69, 42.79], [0.83, 2.1, 42.79], [2.31, 0.69, 42.79], [5.28, 0.69, 40.69], [0.83, 2.1, 40.69], [2.32, 0.69, 40.69], [3.8, 2.1, 40.69], [0.84, 2.1, 38.6], [2.32, 0.69, 38.6], [3.81, 2.1, 38.6], [5.29, 0.69, 38.6], [2.32, 0.69, 36.44], [3.81, 2.1, 36.52], [5.29, 0.69, 36.45], [0.83, 2.1, 36.52], [3.84, 2.1, 34.27], [5.3, 0.69, 34.39], [0.8, 2.1, 34.3], [2.31, 0.72, 34.37], [5.28, 0.6, 31.98], [0.85, 2.1, 32.02], [2.31, 0.67, 32.29], [3.8, 2.1, 32.17], [5.28, 3.51, 49.14], [0.82, 4.93, 49.15], [2.31, 3.51, 49.14], [3.79, 4.93, 49.15], [0.82, 4.93, 47.02], [2.31, 3.51, 47.0], [3.79, 4.93, 47.02], [5.28, 3.51, 47.01], [2.31, 3.51, 44.91], [3.79, 4.93, 44.89], [5.28, 3.51, 44.91], [0.83, 4.93, 44.89], [3.8, 4.93, 42.79], [5.28, 3.51, 42.79], [0.83, 4.93, 42.79], [2.31, 3.51, 42.79], [5.28, 3.51, 40.69], [0.83, 4.93, 40.69], [2.32, 3.51, 40.69], [3.8, 4.93, 40.69], [0.84, 4.93, 38.6], [2.32, 3.51, 38.6], [3.81, 4.93, 38.6], [5.29, 3.51, 38.6], [2.32, 3.51, 36.44], [3.81, 4.92, 36.53], [5.29, 3.51, 36.44], [0.83, 4.92, 36.53], [3.79, 4.94, 34.33], [5.3, 3.52, 34.39], [0.85, 4.95, 34.31], [2.31, 3.49, 34.38], [5.28, 3.61, 31.99], [0.87, 4.96, 32.29], [2.31, 3.54, 32.28], [3.77, 4.94, 32.32], [5.28, 6.34, 49.14], [0.82, 7.75, 49.15], [2.31, 6.34, 49.14], [3.79, 7.75, 49.15], [0.82, 7.75, 47.02], [2.31, 6.34, 47.0], [3.79, 7.75, 47.02], [5.28, 6.34, 47.01], [2.31, 6.34, 44.91], [3.79, 7.75, 44.89], [5.28, 6.34, 44.91], [0.83, 7.75, 44.89], [3.8, 7.75, 42.79], [5.28, 6.34, 42.79], [0.83, 7.75, 42.79], [2.31, 6.34, 42.79], [5.28, 6.34, 40.69], [0.83, 7.75, 40.69], [2.32, 6.34, 40.69], [3.8, 7.75, 40.69], [0.84, 7.75, 38.6], [2.32, 6.34, 38.6], [3.81, 7.75, 38.6], [5.29, 6.34, 38.6], [2.32, 6.34, 36.47], [3.81, 7.76, 36.53], [5.29, 6.34, 36.45], [0.83, 7.76, 36.53], [3.79, 7.74, 34.33], [5.29, 6.34, 34.41], [0.85, 7.73, 34.31], [2.32, 6.34, 34.49], [5.28, 6.34, 32.25], [0.87, 7.73, 32.29], [2.35, 6.34, 31.9], [3.77, 7.75, 32.31]], "relaxed_positions_A": [[2.2, 4.13, 6.85], [2.02, 0.18, 6.93], [3.01, 6.36, 7.52], [5.59, 2.02, 7.51], [0.25, 0.07, 7.91], [0.3, 4.19, 7.6], [0.53, 6.46, 7.97], [3.16, 2.16, 7.9], [4.3, 8.16, 8.75], [4.08, 4.81, 9.14], [0.99, 0.39, 9.79], [1.09, 3.92, 9.62], [5.82, 6.31, 10.47], [3.49, 2.25, 10.49], [2.94, 4.28, 10.77], [2.95, 0.02, 10.81], [2.32, 6.28, 11.07], [0.01, 2.21, 11.11], [4.69, 4.68, 11.96], [4.83, 7.99, 12.09], [1.86, 3.75, 12.54], [1.72, 0.44, 12.67], [3.05, 6.37, 13.54], [5.32, 2.02, 13.59], [0.0, 0.0, 13.85], [5.94, 4.24, 13.85], [0.62, 6.46, 14.1], [2.89, 2.11, 14.16], [4.22, 8.04, 15.02], [4.08, 4.73, 15.15], [1.11, 0.49, 15.6], [1.25, 3.8, 15.74], [5.86, 6.35, 16.6], [3.58, 2.22, 16.65], [2.97, 4.24, 16.91], [2.97, 0.0, 16.91], [2.35, 6.26, 17.16], [0.08, 2.13, 17.22], [4.69, 4.68, 18.08], [4.83, 7.99, 18.21], [1.86, 3.75, 18.66], [1.72, 0.44, 18.8], [3.05, 6.37, 19.66], [5.32, 2.02, 19.71], [0.0, 0.0, 19.97], [5.94, 4.24, 19.97], [0.62, 6.46, 20.22], [2.89, 2.11, 20.28], [4.22, 8.04, 21.14], [4.08, 4.73, 21.27], [1.11, 0.49, 21.72], [1.25, 3.8, 21.86], [5.86, 6.35, 22.72], [3.58, 2.22, 22.77], [2.97, 4.24, 23.03], [2.97, 0.0, 23.03], [2.35, 6.26, 23.28], [0.08, 2.13, 23.34], [4.69, 4.68, 24.2], [4.83, 7.99, 24.33], [1.86, 3.75, 24.78], [1.72, 0.44, 24.92], [3.06, 6.35, 25.78], [5.35, 2.0, 25.84], [0.02, 8.47, 26.09], [0.04, 4.24, 26.11], [0.61, 6.43, 26.31], [2.9, 2.08, 26.34], [4.16, 8.01, 27.3], [4.19, 4.88, 27.46], [1.25, 0.42, 27.71], [1.43, 3.9, 27.83], [0.19, 6.35, 28.84], [3.73, 2.14, 28.63], [3.21, 4.21, 29.18], [3.28, 0.06, 29.2], [2.56, 6.29, 29.73], [0.22, 2.12, 29.21], [5.18, 4.28, 30.02], [5.24, 8.42, 29.96], [5.23, 0.69, 48.76], [0.78, 2.1, 48.77], [2.27, 0.69, 48.76], [3.75, 2.1, 48.77], [0.78, 2.1, 46.65], [2.27, 0.69, 46.63], [3.75, 2.1, 46.65], [5.23, 0.69, 46.63], [2.27, 0.69, 44.53], [3.75, 2.1, 44.51], [5.24, 0.69, 44.53], [0.78, 2.1, 44.51], [3.75, 2.1, 42.41], [5.24, 0.69, 42.41], [0.78, 2.1, 42.41], [2.27, 0.69, 42.41], [5.24, 0.69, 40.32], [0.79, 2.1, 40.32], [2.27, 0.69, 40.32], [3.76, 2.1, 40.32], [0.79, 2.1, 38.23], [2.28, 0.69, 38.23], [3.76, 2.1, 38.23], [5.25, 0.69, 38.23], [2.28, 0.7, 36.13], [3.77, 2.1, 36.12], [5.26, 0.7, 36.12], [0.8, 2.1, 36.12], [3.79, 2.1, 34.0], [5.27, 0.69, 34.02], [0.79, 2.1, 33.98], [2.28, 0.71, 34.05], [5.26, 0.59, 31.84], [0.82, 2.11, 31.82], [2.3, 0.68, 31.99], [3.77, 2.11, 31.95], [5.23, 3.51, 48.76], [0.78, 4.93, 48.77], [2.27, 3.51, 48.76], [3.75, 4.93, 48.77], [0.78, 4.93, 46.65], [2.27, 3.51, 46.63], [3.75, 4.93, 46.65], [5.23, 3.51, 46.63], [2.27, 3.51, 44.53], [3.75, 4.93, 44.51], [5.24, 3.51, 44.53], [0.78, 4.93, 44.51], [3.75, 4.93, 42.41], [5.24, 3.51, 42.41], [0.78, 4.93, 42.41], [2.27, 3.51, 42.41], [5.24, 3.51, 40.32], [0.79, 4.93, 40.32], [2.27, 3.51, 40.32], [3.76, 4.93, 40.32], [0.79, 4.93, 38.23], [2.28, 3.51, 38.23], [3.76, 4.93, 38.23], [5.25, 3.51, 38.23], [2.28, 3.5, 36.13], [3.77, 4.92, 36.12], [5.26, 3.51, 36.12], [0.8, 4.92, 36.15], [3.76, 4.93, 34.09], [5.26, 3.52, 34.02], [0.83, 4.94, 34.05], [2.28, 3.5, 34.04], [5.25, 3.61, 31.85], [0.87, 4.96, 32.06], [2.31, 3.53, 31.96], [3.75, 4.95, 32.16], [5.23, 6.34, 48.76], [0.78, 7.75, 48.77], [2.27, 6.34, 48.76], [3.75, 7.75, 48.77], [0.78, 7.75, 46.65], [2.27, 6.34, 46.63], [3.75, 7.75, 46.65], [5.23, 6.34, 46.63], [2.27, 6.34, 44.53], [3.75, 7.75, 44.51], [5.24, 6.34, 44.53], [0.78, 7.75, 44.51], [3.75, 7.75, 42.41], [5.24, 6.34, 42.41], [0.78, 7.75, 42.41], [2.27, 6.34, 42.41], [5.24, 6.34, 40.32], [0.79, 7.75, 40.32], [2.27, 6.34, 40.32], [3.76, 7.75, 40.32], [0.79, 7.75, 38.23], [2.28, 6.34, 38.23], [3.76, 7.75, 38.23], [5.25, 6.34, 38.23], [2.28, 6.34, 36.16], [3.77, 7.76, 36.14], [5.26, 6.34, 36.15], [0.8, 7.76, 36.15], [3.77, 7.75, 34.08], [5.26, 6.34, 34.09], [0.82, 7.74, 34.05], [2.31, 6.33, 34.13], [5.28, 6.34, 32.05], [0.87, 7.71, 32.05], [2.34, 6.34, 31.76], [3.76, 7.73, 32.12]], "largest_force_eV_per_A": 0.048}, "notes_on_the_results": {"warnings": ["The joined cell has next to no gap in r²SCAN, so the offsets depend on how the states there are filled."]}, "run_times": ["structure search with the learned potential PET-MAD and D3 (188 atoms): 337 s on 16 vCPUs (Intel Xeon).", "r²SCAN+rVV10 potentials and edges of a bulk crystal in our DFT code, 2 runs (4 to 20 atoms): 7 to 9 s each on 16 vCPUs (AMD EPYC).", "HSE06 band edges of a bulk crystal in our DFT code (20 atoms): 9 s on 60 vCPUs (AMD EPYC).", "HSE06 band edges of a bulk crystal in our DFT code (4 atoms): 9 s on 16 vCPUs (AMD EPYC).", "r²SCAN+rVV10 relaxation of a slab in our DFT code, 5 runs (80 to 188 atoms): 61 to 2,798 s each on 16 vCPUs (AMD EPYC).", "r²SCAN+rVV10 single point of a slab in our DFT code, 2 runs (188 atoms): 551 to 639 s each on 60 vCPUs (AMD EPYC).", "r²SCAN+rVV10 single point of a slab in our DFT code, 3 runs (80 to 108 atoms): 86 to 173 s each on 16 vCPUs (AMD EPYC, Intel Xeon)."]}